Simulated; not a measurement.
{"material": "Fd-3m YIr₂(110) on Fm-3m PbSe(110)", "family": "metals on semiconductors and insulators", "design": {"substrate": "PbSe", "film": "YIr2", "fit": 1}, "method": "One abrupt interface between two stoichiometric slabs in vacuum, at 0 K, with the film strained to the substrate. Indices are on the axes of each space group's standard setting. Each crystal was relaxed beforehand in r²SCAN+rVV10 in VASP. The learned potential PET-MAD ranked its faces and endings, and with D3 chose the arrangement, and but for magnetic metals and some other magnets set the film's thinning and inner displacements and each slab's far face, which DFT holds as they are. r²SCAN+rVV10 in our DFT code (PAW, 480 eV, dipole correction) relaxed up to 6 Å on each side of the interface, and the same atoms of each slab alone, for up to three pairs of endings. The values are those of the pair with the highest work of separation less the cost of its two cuts, which is the potential's less what the bare slabs gain in DFT. Band edges are those of the unstrained bulk crystals in HSE06, plus any spin–orbit shift, lined up by the atoms' potentials in each slab's middle, and followed to the interface along any field there. The spin–orbit shifts of PbSe are HSE06's own, on that build. They're how far the whole zone's edges move, against the mean potential, when the coupling is turned on.", "check_against_measurements": {"summary": "The barriers were compared with published measurements on 249 pairs, whatever face was measured and with a pair's two barriers related by its measured gap, and were 0.45 eV off for electrons and 0.53 for holes (root mean square), with the largest misses on wide gaps. Their differences between two substrates under one metal beat predicting none, though for electrons only narrowly without the gaps of over 5 eV, but those between two metals on one substrate didn't: they were 0.44 eV off against 0.38, though 70% of those measured at 0.2 eV or more had the right sign. The works were compared with those of 62 pairs, mostly from liquid drops on ceramics or glass and then raised by 28% (the median by which the solid metals' calculated surface energies exceed their liquids' measured surface tensions), and were 0.76 J/m² too high on average, most of all on nitrides, SiC and diamond, and their differences were worse than predicting none (1.04 against 0.54 J/m²). The dipole is unchecked. Where two metals' barriers were calculated to differ by 0.65 eV or more, the measured difference was typically a third of that, so a ranking of metals is the calculation's, and may not hold in real contacts. The 25 electron barriers that were calculated at 0.6 eV or less, with 1.5 eV or more for holes, were 0.5 eV too low on average. About a fifth of the library was added after this comparison: most of its magnets, ordered alloys and semimetals, every crystal of over 24 atoms, and those with Pr, Nd or a noble gas. Eleven electron barriers with those metals, seven of them Cr's, were then 0.77 eV off, or 0.43 without Cr on BN, which was 2.2 eV too low. Three more were stopped unfinished.", "properties": {"electron barrier": {"bar": "missed, with an error in a change of substrate of 0.63 eV, against a bar of 0.40 and 1.31 for predicting no change", "least_change_taken_as_resolved": "0.65 eV"}, "hole barrier": {"bar": "missed, with an error in a change of substrate of 0.80 eV, against a bar of 0.40 and 1.71 for predicting no change", "least_change_taken_as_resolved": "0.8 eV"}}, "failed": {"a barrier's change between two metals on one substrate": "an error of 0.44 eV, against a bar of 0.40 and 0.38 for predicting no change", "work of separation": "an error in a change of 1.04 J/m², against a bar of 0.45 and 0.54 for predicting no change"}}, "known_limit": "Against measurements of liquid metals on crystals with a gap, this method's works of separation did worse than predicting no change. They are those of ideal, clean faces, and can be many times the measured ones, above all on diamond, SiC and nitrides. Our DFT code often warns that a k-mesh, which is shifted off Γ, lacks the crystal's symmetry. For 107 bulk crystals with that warning, the HSE06 gaps were within 0.1 eV of VASP's. Its effect on the slabs is untested.", "warnings": ["Nothing tests how far the two crystals would react in time, or whether this interface could be grown. Other faces, endings or oxygen contents can give very different values."], "caution": "Some of these results are doubtful; see the notes after them.", "substrate": {"formula": "PbSe", "space_group": "Fm-3m", "lattice_lengths_A": [6.145, 6.145, 6.145], "face": "(110)", "cells_in_the_ending": 1, "outer_planes_before_relaxing": "PbSe, PbSe at 2.2 Å", "on_the_relaxed_bare_face": "each element's outermost atom lies at a depth of 0.0 Å for Se and 0.0 Å for Pb", "hse06_gap_eV": 0.15, "r2scan_rvv10_gap_without_spin_orbit_coupling_eV": 0.57, "spin_orbit_coupling_included": true, "bare_ionisation_energy_eV": 4.62, "bare_electron_affinity_eV": 4.47}, "film": {"formula": "YIr2", "space_group": "Fd-3m", "lattice_lengths_A": [7.514, 7.514, 7.514], "face": "(110)", "cells_in_the_ending": 1, "outer_planes_before_relaxing": "Ir₂, Y₂Ir₂ at 1.3 Å, Ir₂ at 2.7 Å", "on_the_relaxed_bare_face": "each element's outermost atom lies at a depth of 0.0 Å for Ir and 0.9 Å for Y", "note": "The lattice lengths are the unstrained crystal's, and the bare levels the strained film's.", "bare_work_function_eV": 4.52}, "fit": "2 cells of YIr₂(110) on 3 of PbSe(110), with [001] along [1-1-2], in 80.1 Å² and 126 atoms; the film is strained by +0.2% and +0.2% in the plane and +0.0% along its normal", "values": {"electron_barrier_eV": null, "hole_barrier_eV": null, "work_of_separation_J_per_m2": 1.99, "shortest_distance_across_A": 2.47, "interface_dipole_eV": null}, "standard_errors": {"work_of_separation_J_per_m2": 0.06, "electron_barrier_eV": null, "hole_barrier_eV": null, "interface_dipole_eV": null, "shortest_distance_across_A": 0.01}, "definitions": {"electron_barrier_eV": "The substrate's conduction edge less the Fermi level.", "hole_barrier_eV": "The Fermi level less the substrate's valence edge.", "work_of_separation_J_per_m2": "The energy to part the interface into two relaxed slabs, with the film still strained.", "shortest_distance_across_A": "The shortest distance between an atom of the substrate and one of the film.", "interface_dipole_eV": "How far joining raises the film's levels against the substrate's, from where a common vacuum level puts them.", "standard_errors": "Rough allowances for tied endings, a field in a slab, charge in r²SCAN's bands or a semimetal's gap on the k-mesh. They aren't statistical, and leave out the method's own error."}, "search": ["the learned potential PET-MAD, with D3's dispersion, relaxed 30 placings of 3 pairs of endings, and has a work of separation of 2.09 J/m² for this one", "PbSe ends, before relaxing and in one cell of its face, in PbSe, PbSe at 2.2 Å", "YIr₂ ends, before relaxing and in one cell of its face, in Ir₂, Y₂Ir₂ at 1.3 Å, Ir₂ at 2.7 Å"], "other_endings": null, "bonding": "shortest distance across 2.47 Å (Ir–Se, the film's atom first); contacts within 1.17 times their covalent radii and 0.7 Å of both atoms' shortest: Ir–Se 6.2 per nm² at 2.47–2.67 Å, Ir–Pb 11.2 per nm² at 2.77–3.31 Å, Y–Se 3.7 per nm² at 2.90–3.18 Å, Y–Pb 5.0 per nm² at 3.20–3.47 Å", "structure": {"cell_A": [[4.345, 6.145, 0.0], [-8.69, 6.145, 0.0], [0.0, 0.0, 50.4]], "symbols": "Pb Se Pb Se Pb Se Pb Se Pb Se Pb Se Pb Se Pb Se Pb Se Pb Se Pb Se Pb Se Pb Se Pb Se Pb Se Pb Se Pb Se Pb Se Pb Se Pb Se Pb Se Pb Se Pb Se Pb Se Pb Se Pb Se Pb Se Pb Se Pb Se Pb Se Pb Se Pb Se Pb Se Y Y Ir Ir Ir Ir Y Y Ir Ir Ir Ir Y Y Ir Ir Ir Ir Y Y Ir Ir Ir Ir Y Y Ir Ir Ir Ir Y Y Ir Ir Ir Ir Y Y Ir Ir Ir Ir Y Y Ir Ir Ir Ir Y Y Ir Ir Ir Ir Y Y Ir Ir Ir Ir", "substrate_atoms": 66, "positions_from_the_learned_potential_A": [[-4.34, 6.34, 7.53], [-4.35, 9.13, 7.49], [-2.18, 9.23, 9.44], [-2.17, 6.14, 9.46], [-4.34, 6.17, 11.84], [-4.34, 9.18, 11.84], [-2.17, 9.22, 13.93], [-2.17, 6.14, 13.93], [-4.35, 6.14, 16.1], [-4.35, 9.22, 16.1], [-2.17, 9.22, 18.27], [-2.17, 6.14, 18.27], [-4.35, 6.14, 20.44], [-4.35, 9.22, 20.44], [-2.17, 9.22, 22.62], [-2.17, 6.14, 22.62], [-4.2, 6.14, 24.91], [-4.24, 9.21, 24.94], [-2.17, 9.3, 26.96], [-2.1, 6.06, 26.9], [-2.79, 7.13, 29.81], [-4.87, 9.53, 29.57], [0.0, 0.2, 7.53], [-0.0, 2.99, 7.49], [2.17, 3.08, 9.44], [-6.52, 6.14, 9.46], [0.0, 0.03, 11.84], [0.0, 3.04, 11.84], [2.17, 3.07, 13.93], [-6.52, 6.14, 13.93], [0.0, 0.0, 16.1], [0.0, 3.07, 16.1], [2.17, 3.07, 18.27], [-6.52, 6.14, 18.27], [0.0, 0.0, 20.44], [0.0, 3.07, 20.44], [2.17, 3.07, 22.62], [-6.52, 6.14, 22.62], [0.01, 0.03, 24.85], [-0.03, 3.06, 24.8], [2.24, 3.25, 27.07], [-6.52, 6.11, 26.9], [-7.48, 6.48, 29.48], [-0.0, 2.99, 29.19], [0.0, 6.34, 7.53], [-0.0, 9.13, 7.49], [-2.18, 3.08, 9.44], [2.17, 6.14, 9.46], [0.0, 6.17, 11.84], [0.0, 9.18, 11.84], [-2.17, 3.07, 13.93], [2.17, 6.14, 13.93], [0.0, 6.14, 16.1], [-4.35, 3.07, 16.1], [-2.17, 3.07, 18.27], [2.17, 6.14, 18.27], [0.0, 6.14, 20.44], [-4.35, 3.07, 20.44], [-2.17, 3.07, 22.62], [2.17, 6.14, 22.62], [0.03, 6.14, 24.91], [-0.07, 9.21, 24.88], [-2.08, 3.09, 26.99], [2.21, 6.13, 26.86], [0.86, 5.91, 29.68], [-3.41, 3.52, 29.85], [-3.68, 5.1, 42.91], [-2.77, 10.99, 42.9], [-5.4, 9.58, 42.73], [-3.23, 8.04, 42.73], [-5.45, 7.21, 41.77], [-1.01, 8.88, 41.77], [-3.78, 9.57, 40.26], [-2.68, 6.52, 40.26], [-5.4, 4.97, 40.34], [-7.58, 6.51, 40.33], [-1.05, 8.82, 39.04], [-5.41, 7.27, 39.04], [-3.78, 4.97, 37.69], [-2.69, 11.12, 37.69], [-5.41, 9.58, 37.69], [-3.23, 8.05, 37.69], [-5.4, 7.28, 36.36], [-1.06, 8.82, 36.36], [-3.8, 9.6, 35.07], [-2.69, 6.51, 35.03], [-5.39, 4.97, 35.03], [-7.58, 6.5, 35.02], [-1.0, 8.82, 33.73], [-5.49, 7.18, 33.63], [-3.76, 5.08, 32.28], [-2.7, 11.0, 32.3], [-5.43, 9.57, 32.62], [-3.22, 8.08, 32.55], [-5.38, 7.44, 31.03], [-0.96, 8.81, 31.15], [0.67, 2.03, 42.91], [1.57, 7.92, 42.9], [-1.05, 6.51, 42.73], [1.12, 4.97, 42.73], [-1.1, 4.13, 41.77], [3.34, 5.81, 41.77], [0.57, 6.5, 40.26], [1.67, 3.44, 40.26], [-1.06, 1.9, 40.34], [-3.23, 3.44, 40.33], [3.29, 5.75, 39.04], [-1.07, 4.2, 39.04], [0.57, 1.9, 37.69], [1.65, 8.05, 37.69], [-1.07, 6.51, 37.69], [1.11, 4.98, 37.69], [-1.06, 4.21, 36.36], [3.28, 5.74, 36.36], [0.58, 6.5, 35.0], [1.64, 3.42, 35.03], [-1.06, 1.9, 35.0], [-3.22, 3.45, 35.01], [3.34, 5.85, 33.6], [-1.08, 4.17, 33.69], [0.62, 2.05, 32.16], [1.66, 7.98, 32.24], [-1.09, 6.5, 32.41], [1.11, 4.99, 32.42], [-1.14, 4.22, 31.08], [3.39, 5.49, 30.99]], "relaxed_positions_A": [[-4.34, 6.34, 7.53], [-4.35, 9.13, 7.49], [-2.18, 9.23, 9.44], [-2.17, 6.14, 9.46], [-4.34, 6.17, 11.84], [-4.34, 9.18, 11.84], [-2.17, 9.22, 13.93], [-2.17, 6.14, 13.93], [-4.35, 6.14, 16.1], [-4.35, 9.22, 16.1], [-2.17, 9.22, 18.27], [-2.17, 6.14, 18.27], [-4.35, 6.14, 20.44], [-4.35, 9.22, 20.44], [-2.17, 9.22, 22.62], [-2.17, 6.14, 22.62], [-4.19, 6.14, 24.86], [-4.24, 9.2, 24.93], [-2.13, 9.31, 26.91], [-2.08, 6.08, 26.9], [-2.86, 7.25, 29.72], [-4.85, 9.53, 29.52], [0.0, 0.2, 7.53], [-0.0, 2.99, 7.49], [2.17, 3.08, 9.44], [-6.52, 6.14, 9.46], [0.0, 0.03, 11.84], [0.0, 3.04, 11.84], [2.17, 3.07, 13.93], [-6.52, 6.14, 13.93], [0.0, 0.0, 16.1], [0.0, 3.07, 16.1], [2.17, 3.07, 18.27], [-6.52, 6.14, 18.27], [0.0, 0.0, 20.44], [0.0, 3.07, 20.44], [2.17, 3.07, 22.62], [-6.52, 6.14, 22.62], [0.02, 0.05, 24.82], [-0.01, 3.07, 24.81], [2.27, 3.23, 26.98], [-6.52, 6.11, 26.92], [-7.5, 6.5, 29.47], [-0.02, 3.06, 29.18], [0.0, 6.34, 7.53], [-0.0, 9.13, 7.49], [-2.18, 3.08, 9.44], [2.17, 6.14, 9.46], [0.0, 6.17, 11.84], [0.0, 9.18, 11.84], [-2.17, 3.07, 13.93], [2.17, 6.14, 13.93], [0.0, 6.14, 16.1], [-4.35, 3.07, 16.1], [-2.17, 3.07, 18.27], [2.17, 6.14, 18.27], [0.0, 6.14, 20.44], [-4.35, 3.07, 20.44], [-2.17, 3.07, 22.62], [2.17, 6.14, 22.62], [0.05, 6.16, 24.89], [-0.05, 9.22, 24.84], [-2.07, 3.13, 26.95], [2.22, 6.14, 26.87], [0.91, 5.87, 29.6], [-3.42, 3.46, 29.86], [-3.7, 5.09, 42.92], [-2.8, 10.98, 42.91], [-5.42, 9.56, 42.74], [-3.25, 8.02, 42.74], [-5.47, 7.19, 41.78], [-1.03, 8.87, 41.78], [-3.8, 9.56, 40.27], [-2.7, 6.5, 40.27], [-5.42, 4.96, 40.35], [-7.6, 6.49, 40.34], [-1.07, 8.81, 39.05], [-5.43, 7.25, 39.05], [-3.8, 4.96, 37.7], [-2.71, 11.11, 37.7], [-5.44, 9.57, 37.7], [-3.25, 8.03, 37.7], [-5.43, 7.26, 36.37], [-1.08, 8.8, 36.37], [-3.81, 9.58, 35.04], [-2.72, 6.49, 35.01], [-5.41, 4.96, 35.05], [-7.61, 6.49, 35.06], [-1.05, 8.79, 33.79], [-5.52, 7.14, 33.68], [-3.79, 5.09, 32.23], [-2.72, 11.01, 32.27], [-5.46, 9.57, 32.6], [-3.27, 8.1, 32.49], [-5.44, 7.44, 31.07], [-0.99, 8.81, 31.19], [0.65, 2.01, 42.92], [1.55, 7.9, 42.91], [-1.07, 6.49, 42.74], [1.1, 4.95, 42.74], [-1.13, 4.12, 41.78], [3.31, 5.79, 41.78], [0.54, 6.48, 40.27], [1.64, 3.43, 40.27], [-1.08, 1.89, 40.35], [-3.25, 3.42, 40.34], [3.27, 5.73, 39.05], [-1.09, 4.18, 39.05], [0.54, 1.89, 37.7], [1.63, 8.03, 37.7], [-1.09, 6.49, 37.7], [1.09, 4.96, 37.7], [-1.08, 4.19, 36.37], [3.26, 5.73, 36.37], [0.56, 6.48, 34.99], [1.64, 3.41, 35.0], [-1.07, 1.9, 35.03], [-3.24, 3.44, 35.04], [3.3, 5.85, 33.66], [-1.07, 4.17, 33.73], [0.58, 2.03, 32.13], [1.63, 7.98, 32.26], [-1.13, 6.5, 32.45], [1.08, 4.99, 32.37], [-1.17, 4.2, 31.11], [3.39, 5.46, 31.01]], "largest_force_eV_per_A": 0.036}, "notes_on_the_results": {"warnings": ["Spin–orbit coupling may close or invert PbSe's gap, so its edges may be out by a few tenths of an eV.", "The joined cell has rearranged, moving an atom of Pb in PbSe by 1.9 Å, and another search could end elsewhere.", "The comparison with measurements had no search of the whole zone, and took every spin–orbit shift from r²SCAN, so it doesn't test how the edges of PbSe are found here.", "Another pair of endings ties with the first, in this ranking or in the potential's alone, so its values could have come first."], "why_null": "Values of electron_barrier_eV, hole_barrier_eV, interface_dipole_eV and other_endings that aren't known to be sound are left out."}, "run_times": ["structure search with the learned potential PET-MAD and D3 (126 atoms): 171 s on 16 vCPUs (AMD EPYC).", "r²SCAN+rVV10 potentials and edges of a bulk crystal in our DFT code (2 atoms): 4 s on 16 vCPUs (AMD EPYC).", "HSE06 band edges of a bulk crystal in our DFT code (2 atoms): 6 s on 16 vCPUs (AMD EPYC).", "r²SCAN+rVV10 relaxation of a slab in our DFT code, 7 runs (60 to 126 atoms): 43 to 413 s each on 16 vCPUs (Intel Xeon).", "r²SCAN+rVV10 single point of a slab in our DFT code, 3 runs (126 atoms): 248 to 281 s each on 60 vCPUs (AMD EPYC, Intel Xeon).", "r²SCAN+rVV10 single point of a slab in our DFT code, 4 runs (60 to 66 atoms): 82 to 180 s each on 16 vCPUs (Intel Xeon).", "HSE06 band edges of PbSe, at listed points and over the zone, in our DFT code (2 atoms): 9 s on 16 vCPUs (Intel Xeon).", "HSE06 band edges of PbSe over the zone, without and with spin–orbit coupling, each started from r²SCAN, in our DFT code (2 atoms): 41 s on 16 vCPUs (Intel Xeon)."]}